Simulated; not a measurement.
{"property": "migration barrier, by several methods", "host": "Si", "host_structure": "diamond-cubic", "defect": "interstitial Sn", "charge": 0, "unpaired_electrons": 0, "definition": "The highest point of the lowest path that was found on which the guest can travel without end in at least one direction, counted from the defect's lowest form (a form is a relaxed local minimum), at a fixed charge and spin. As for diffusion in equilibrium, the path needn't pass through that form, though a guest that starts there has to get out of it first. The guest may take a host atom's site while that atom stays beside it (within 3.3 Å for the lowest form, unless the path has a lower one, and about 4.7 Å on the way, or 0.3 Å more in the larger cell). It leaves out the energy to form the defect, and any trapping at others. That path is r²SCAN's, for travel in all three dimensions. A rough first look in r²SCAN tried the charges +4, +2 and 0, and set aside +4, for which it had no lowest form that held its carriers. This one was taken as the lowest of the rest over part of the gap. It needn't be the stable one at a given Fermi level.", "in_every_method": "The structures are r²SCAN's, in fixed supercells on the host's r²SCAN lattice, and the other methods' values are at those. A method shares the doubts of those that it builds on. There is no zero-point, thermal or spin–orbit term, and the two functionals have no added dispersion term. The values are for supercells with no spin polarisation, and a state with opposite moments on two parts of the defect can be lower.", "check_against_measurements": "The measured barriers were of guests and vacancies, mostly in silicon, all under 2.1 eV, and none of a halogen. RPA+ and CCSD(T) came no nearer than r²SCAN. The search can miss a lower form or path, which no later method would mend, and a measured barrier can include trapping or be along a harder direction.", "methods": [{"method": "r²SCAN", "program": "dft", "how": "Plane-wave PAW DFT, on the host's r²SCAN lattice, with the supercell fixed and all atoms free. Forms were relaxed from many starts and joined by climbing-image elastic bands, in r²SCAN at 420 eV, in 64 sites with 2×2×2 k-points. The search then went on from its low forms and hops in 216 sites with one mean-value k-point. In all it took 101 relaxations and 64 bands in r²SCAN. r²SCAN's barrier is from single points on the deciding structures, at 520 eV with 2×2×2 k-points. Those runs were made earlier, and aren't among the times below.", "known_error": "It missed 20 measured barriers in covalent semiconductors by 0.11 eV on average (at worst 0.75 too low).", "doubts": ["Some of these results are doubtful; see the notes after them."], "barrier_eV": 0.73, "notes_on_the_results": {"doubts": ["In r²SCAN a form with the displaced host atom further from the guest, or the host further rearranged, lies up to 0.1 eV below the lowest compact form. It isn't the zero here, so the barrier may be too low by that much, or the defect may break up before it travels."]}}, {"method": "HSE06", "program": "dft", "how": "r²SCAN's value, plus the change from r²SCAN to HSE06 in self-consistent single points, in 64 sites at 520 eV with 2×2×2 k-points.", "known_error": "It missed 20 measured barriers in covalent semiconductors by 0.14 eV on average (at worst 0.76 too low).", "barrier_eV": 0.61}, {"method": "RPA+ on r²SCAN's orbitals", "program": "dft", "how": "r²SCAN's value, plus the change from r²SCAN to exact exchange with random-phase correlation and a local short-range correction, evaluated once on r²SCAN's orbitals. That is for the whole cell of 64 sites at 500 eV, without the cores' correlation, at the one k-point (½, ½, 0).", "known_error": "It missed 19 measured barriers in covalent semiconductors by 0.11 eV on average (at worst 0.78 too low). Another k-point moved its change by up to 0.24 eV in a test with a small gap, and by 0.03 or less in four others.", "doubts": ["Some of these results are doubtful; see the notes after them."], "barrier_eV": 0.51, "each_run_with_its_scf": ["5.8 minutes on 32 vCPUs, with 14 GiB", "6.6 minutes on 32 vCPUs, with 14 GiB"], "notes_on_the_results": {"doubts": ["r²SCAN's gap at that k-point is only 0.28 eV in one structure, and the RPA is unsure at small gaps."]}}, {"method": "RPA+ on HSE06's orbitals", "program": "dft", "how": "HSE06's value, plus the change from HSE06 to exact exchange with random-phase correlation and a local short-range correction, evaluated once on HSE06's orbitals. That is for the whole cell of 64 sites at 500 eV, without the cores' correlation, at the one k-point (½, ½, 0).", "known_error": "It missed 20 measured barriers in covalent semiconductors by 0.11 eV on average (at worst 0.77 too low). Other k-points moved its change by up to 0.05 eV in five hops in Si and Ge.", "barrier_eV": 0.53, "each_run_with_its_scf": ["6.7 minutes on 32 vCPUs, with 18 GiB", "6.7 minutes on 32 vCPUs, with 18 GiB"]}, {"method": "CCSD(T) embedded in RPA+", "program": "dft", "how": "The value in RPA+ on HSE06's orbitals, plus the change when coupled cluster with singles, doubles and perturbative triples replaces it for 62 electrons on and around 1 Sn and 8 Si, in the same cell and at the same k-point. It keeps about 8 to 11 virtual natural orbitals for each occupied one, with an MP2 correction for more. The rest of the crystal stays in RPA+.", "known_error": "It missed 20 measured barriers in covalent semiconductors by 0.11 eV on average (at worst 0.73 too low). A larger region or more virtual orbitals moved it by up to 0.03 eV in five simple closed-shell hops.", "barrier_eV": 0.6, "each_run_with_its_scf_and_rpa": ["32.7 minutes on 32 vCPUs, with 39 GiB", "30.6 minutes on 32 vCPUs, with 39 GiB"]}], "warnings_in_those_runs": {"correlation_precision": "With these settings, the correlated method runs partly below double precision."}, "structures": {"about": "r²SCAN's places in the smaller cell, in Å, of the atoms near the change, at the minimum and then at the saddle, where like atoms are paired by nearness. The saddle needn't lie beside the minimum, so the arrows needn't show a single hop, and an atom's periodic image may be nearer to the guest than the place that is shown. A star marks CCSD(T)'s region.", "unit_cell_ang": [[5.444, 0.0, 0.0], [0.0, 5.444, 0.0], [0.0, 0.0, 5.444]], "supercell_ang": [[0.0, -10.888, 0.0], [-10.888, 0.0, 0.0], [0.0, 0.0, -10.888]], "atoms": ["Sn* 0.00 0.00 0.00 → 1.09 0.28 0.02", "Si* -2.49 -0.51 -0.51 → -1.06 -0.83 -0.78", "Si* -1.64 -1.50 1.52 → -1.65 -1.45 1.37", "Si* -1.64 1.52 -1.50 → -1.62 1.35 -1.44", "Si* -2.96 -2.81 -0.07 → -2.99 -2.79 0.00", "Si* -2.96 -0.07 -2.81 → -2.97 -0.01 -2.79", "Si* -4.49 -1.45 -1.45 → -4.30 -1.38 -1.39", "Si* 1.30 1.52 1.52 → 1.43 1.82 1.86", "Si* 1.29 -1.52 -1.52 → 1.21 -1.64 -1.65", "Si 2.55 2.75 -0.03 → 2.60 2.82 0.02", "Si -0.24 -2.77 -2.77 → -0.31 -2.88 -2.86", "Si -4.26 1.27 1.27 → -4.31 1.33 1.32", "Si 2.55 -0.03 2.75 → 2.58 0.01 2.80", "Si 2.55 -0.03 -2.79 → 2.54 -0.07 -2.82", "Si 3.84 1.34 -1.39 → 3.81 1.32 -1.37"]}, "run_times": ["r²SCAN single point, in the DFT code, 2 runs (65 atoms): 10 to 12 s each on 16 vCPUs (AMD EPYC).", "HSE06 single point, in the DFT code, 2 runs (65 atoms): 81 to 176 s each on 16 vCPUs (AMD EPYC).", "RPA+ single point on r²SCAN's orbitals, in the DFT code, 2 runs (65 atoms): 349 to 397 s each on 32 vCPUs (AMD EPYC).", "RPA+ single point on HSE06's orbitals, in the DFT code, 2 runs (65 atoms): 402 to 404 s each on 32 vCPUs (AMD EPYC).", "CCSD(T) within RPA+ single point on HSE06's orbitals, in the DFT code, 2 runs (65 atoms): 1,835 to 1,963 s each on 32 vCPUs (AMD EPYC)."]}